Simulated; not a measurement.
{"series": "Whole layers on Ta(100)", "what_changes": "the metal", "about": "These values are gathered from the members' own records, and the series may have further members that aren't given here. A pair of members is compared in the methods that have both. The methods disagree on it if two put it in opposite orders, each by more than any stated margin, and it's otherwise too close to tell if one is within that margin. Signs are counted likewise. A percentage is null where the mean size is within the margin. Agreement between methods doesn't show that they're right.", "quantities": [{"quantity": "layer 1's energy per atom over the bulk metal, in eV", "methods_and_checks": ["Slab DFT in our DFT code, on pseudomorphic layers in the face's smallest cell, whose stacking r²SCAN+rVV10 chose and each method relaxed (VASP's values are single points). A negative first layer wets. This method missed our own mark against measurements. In r²SCAN+rVV10 the first layer's sign gave the observed growth in 29 of 35 pairs, and wrongly said 'wets' in 1 and 'does not wet' in 5, while guessing that metals alone are wetted gets 29. Most of the latter misses are cobalt's. Real growth needn't be in equilibrium, and no nitride or carbide was among those pairs. On twelve of their own faces, metals' layers, which should be zero, were within 0.04 eV of it (about 1% of their cohesive energies). The smallest cell can hold a layer that isn't stable. "], "members": [{"member": "Ag", "r²SCAN+rVV10": -0.42, "PBEsol": -0.5, "rev-vdW-DF2": -0.51, "RPBE": -0.55}, {"member": "Al", "r²SCAN+rVV10": -1.34, "PBEsol": -1.25, "rev-vdW-DF2": -1.23, "RPBE": -1.13}, {"member": "Au", "r²SCAN+rVV10": -1.08, "PBEsol": -1.11, "rev-vdW-DF2": -1.12, "RPBE": -1.16}, {"member": "Hf", "r²SCAN+rVV10": -0.66, "PBEsol": -0.67, "rev-vdW-DF2": -0.64, "RPBE": -0.58}, {"member": "Ir", "r²SCAN+rVV10": -1.33, "PBEsol": -1.19, "rev-vdW-DF2": -1.27, "RPBE": -1.36}, {"member": "Mg", "r²SCAN+rVV10": -0.8, "PBEsol": -0.78, "rev-vdW-DF2": -0.76, "RPBE": -0.65}, {"member": "Mo", "r²SCAN+rVV10": 0.18, "PBEsol": 0.21, "rev-vdW-DF2": 0.2, "RPBE": 0.15}, {"member": "Os", "r²SCAN+rVV10": -0.33, "PBEsol": -0.22, "rev-vdW-DF2": -0.31, "RPBE": -0.37}, {"member": "Pd", "note": "Its own record lists doubts.", "r²SCAN+rVV10": -1.39, "PBEsol": -1.38, "rev-vdW-DF2": -1.39, "RPBE": -1.47}, {"member": "Pt", "note": "Its own record lists doubts.", "r²SCAN+rVV10": -1.8, "PBEsol": -1.69, "rev-vdW-DF2": -1.74, "RPBE": -1.82}, {"member": "Re", "r²SCAN+rVV10": 0.19, "PBEsol": 0.25, "rev-vdW-DF2": 0.18, "RPBE": 0.15}, {"member": "Rh", "r²SCAN+rVV10": -1.54, "PBEsol": -1.43, "rev-vdW-DF2": -1.46, "RPBE": -1.56}, {"member": "Ru", "r²SCAN+rVV10": -0.86, "PBEsol": -0.74, "rev-vdW-DF2": -0.78, "RPBE": -0.88}, {"member": "Ti", "r²SCAN+rVV10": -0.62, "PBEsol": -0.61, "rev-vdW-DF2": -0.57, "RPBE": -0.54}, {"member": "V", "note": "Its own record lists doubts.", "r²SCAN+rVV10": -0.05, "PBEsol": 0.03, "rev-vdW-DF2": 0.04, "RPBE": 0.01}, {"member": "W", "r²SCAN+rVV10": 0.73, "PBEsol": 0.67, "rev-vdW-DF2": 0.62, "RPBE": 0.63}, {"member": "Zn", "r²SCAN+rVV10": -0.75, "PBEsol": -0.74, "rev-vdW-DF2": -0.75, "RPBE": -0.73}, {"member": "Zr", "r²SCAN+rVV10": -0.84, "PBEsol": -0.81, "rev-vdW-DF2": -0.76, "RPBE": -0.72}], "agreement": {"margin": 0.04, "all methods": {"on_each_member's_sign": {"agree": 17, "disagree": 0, "too_close_to_tell": 1}, "on_each_pair's_order": {"agree": 141, "disagree": 3, "too_close_to_tell": 9}}, "PBEsol against r²SCAN+rVV10": {"on_each_member's_sign": {"agree": 17, "disagree": 0, "too_close_to_tell": 1}, "on_each_pair's_order": {"agree": 145, "disagree": 0, "too_close_to_tell": 8}, "mean_difference": 0.0417, "mean_absolute_difference_as_percent_of_the_mean_size": 7.4, "mean_absolute_difference_in_changes_between_members_as_percent_of_their_mean_size": 9.7}, "rev-vdW-DF2 against r²SCAN+rVV10": {"on_each_member's_sign": {"agree": 17, "disagree": 0, "too_close_to_tell": 1}, "on_each_pair's_order": {"agree": 144, "disagree": 0, "too_close_to_tell": 9}, "mean_difference": 0.0256, "mean_absolute_difference_as_percent_of_the_mean_size": 6.4, "mean_absolute_difference_in_changes_between_members_as_percent_of_their_mean_size": 8.8}, "RPBE against r²SCAN+rVV10": {"on_each_member's_sign": {"agree": 17, "disagree": 0, "too_close_to_tell": 1}, "on_each_pair's_order": {"agree": 143, "disagree": 1, "too_close_to_tell": 9}, "mean_difference": 0.00722, "mean_absolute_difference_as_percent_of_the_mean_size": 8.8, "mean_absolute_difference_in_changes_between_members_as_percent_of_their_mean_size": 13.4}}}, {"quantity": "layer 2's energy per atom over the bulk metal, in eV", "methods_and_checks": ["Slab DFT in our DFT code, on pseudomorphic layers in the face's smallest cell, whose stacking r²SCAN+rVV10 chose and each method relaxed (VASP's values are single points). A negative first layer wets. This method missed our own mark against measurements. In r²SCAN+rVV10 the first layer's sign gave the observed growth in 29 of 35 pairs, and wrongly said 'wets' in 1 and 'does not wet' in 5, while guessing that metals alone are wetted gets 29. Most of the latter misses are cobalt's. Real growth needn't be in equilibrium, and no nitride or carbide was among those pairs. On twelve of their own faces, metals' layers, which should be zero, were within 0.04 eV of it (about 1% of their cohesive energies). The smallest cell can hold a layer that isn't stable. "], "members": [{"member": "Ag", "r²SCAN+rVV10": -0.18, "PBEsol": -0.17, "rev-vdW-DF2": -0.16, "RPBE": -0.16}, {"member": "Al", "r²SCAN+rVV10": 0.25, "PBEsol": 0.21, "rev-vdW-DF2": 0.18, "RPBE": 0.21}, {"member": "Au", "r²SCAN+rVV10": -0.26, "PBEsol": -0.23, "rev-vdW-DF2": -0.21, "RPBE": -0.24}, {"member": "Hf", "r²SCAN+rVV10": 0.32, "PBEsol": 0.29, "rev-vdW-DF2": 0.29, "RPBE": 0.3}, {"member": "Ir", "r²SCAN+rVV10": 1.06, "PBEsol": 1.01, "rev-vdW-DF2": 0.99, "RPBE": 0.93}, {"member": "Mg", "r²SCAN+rVV10": -0.03, "PBEsol": 0.01, "rev-vdW-DF2": 0.0, "RPBE": 0.01}, {"member": "Mo", "r²SCAN+rVV10": 0.1, "PBEsol": 0.09, "rev-vdW-DF2": 0.08, "RPBE": 0.1}, {"member": "Os", "r²SCAN+rVV10": 1.1, "PBEsol": 1.06, "rev-vdW-DF2": 1.04, "RPBE": 0.98}, {"member": "Pd", "note": "Its own record lists doubts.", "r²SCAN+rVV10": -0.29, "PBEsol": -0.27, "rev-vdW-DF2": -0.26, "RPBE": -0.3}, {"member": "Pt", "note": "Its own record lists doubts.", "r²SCAN+rVV10": -0.11, "PBEsol": -0.06, "rev-vdW-DF2": -0.08, "RPBE": -0.15}, {"member": "Re", "r²SCAN+rVV10": 0.35, "PBEsol": 0.38, "rev-vdW-DF2": 0.38, "RPBE": 0.36}, {"member": "Rh", "r²SCAN+rVV10": 0.7, "PBEsol": 0.68, "rev-vdW-DF2": 0.65, "RPBE": 0.6}, {"member": "Ru", "r²SCAN+rVV10": 0.96, "PBEsol": 0.94, "rev-vdW-DF2": 0.91, "RPBE": 0.87}, {"member": "Ti", "r²SCAN+rVV10": 0.24, "PBEsol": 0.21, "rev-vdW-DF2": 0.2, "RPBE": 0.22}, {"member": "V", "note": "Its own record lists doubts.", "r²SCAN+rVV10": -0.03, "PBEsol": 0.2, "rev-vdW-DF2": 0.17, "RPBE": 0.14}, {"member": "W", "r²SCAN+rVV10": 0.13, "PBEsol": 0.1, "rev-vdW-DF2": 0.1, "RPBE": 0.12}, {"member": "Zn", "r²SCAN+rVV10": -0.08, "PBEsol": -0.07, "rev-vdW-DF2": -0.09, "RPBE": -0.08}, {"member": "Zr", "r²SCAN+rVV10": 0.3, "PBEsol": 0.28, "rev-vdW-DF2": 0.27, "RPBE": 0.29}], "agreement": {"margin": 0.04, "all methods": {"on_each_member's_sign": {"agree": 16, "disagree": 0, "too_close_to_tell": 2}, "on_each_pair's_order": {"agree": 140, "disagree": 2, "too_close_to_tell": 11}}, "PBEsol against r²SCAN+rVV10": {"on_each_member's_sign": {"agree": 16, "disagree": 0, "too_close_to_tell": 2}, "on_each_pair's_order": {"agree": 141, "disagree": 2, "too_close_to_tell": 10}, "mean_difference": 0.00722, "mean_absolute_difference_as_percent_of_the_mean_size": 10.9, "mean_absolute_difference_in_changes_between_members_as_percent_of_their_mean_size": 11.8}, "rev-vdW-DF2 against r²SCAN+rVV10": {"on_each_member's_sign": {"agree": 16, "disagree": 0, "too_close_to_tell": 2}, "on_each_pair's_order": {"agree": 141, "disagree": 2, "too_close_to_tell": 10}, "mean_difference": -0.00389, "mean_absolute_difference_as_percent_of_the_mean_size": 13.1, "mean_absolute_difference_in_changes_between_members_as_percent_of_their_mean_size": 13.2}, "RPBE against r²SCAN+rVV10": {"on_each_member's_sign": {"agree": 16, "disagree": 0, "too_close_to_tell": 2}, "on_each_pair's_order": {"agree": 142, "disagree": 0, "too_close_to_tell": 11}, "mean_difference": -0.0183, "mean_absolute_difference_as_percent_of_the_mean_size": 13.1, "mean_absolute_difference_in_changes_between_members_as_percent_of_their_mean_size": 14.7}}}, {"quantity": "the first layer buried under the substrate's top one, over lying on it, in eV per atom", "methods_and_checks": ["Slab DFT in our DFT code, on pseudomorphic layers in the face's smallest cell, whose stacking r²SCAN+rVV10 chose and each method relaxed (VASP's values are single points). A negative first layer wets. This method missed our own mark against measurements. In r²SCAN+rVV10 the first layer's sign gave the observed growth in 29 of 35 pairs, and wrongly said 'wets' in 1 and 'does not wet' in 5, while guessing that metals alone are wetted gets 29. Most of the latter misses are cobalt's. Real growth needn't be in equilibrium, and no nitride or carbide was among those pairs. On twelve of their own faces, metals' layers, which should be zero, were within 0.04 eV of it (about 1% of their cohesive energies). The smallest cell can hold a layer that isn't stable. "], "members": [{"member": "Ag", "r²SCAN+rVV10": 2.29, "PBEsol": 2.23, "rev-vdW-DF2": 2.26, "RPBE": 2.38}, {"member": "Al", "r²SCAN+rVV10": 1.51, "PBEsol": 1.45, "rev-vdW-DF2": 1.41, "RPBE": 1.31}, {"member": "Au", "r²SCAN+rVV10": 1.87, "PBEsol": 1.82, "rev-vdW-DF2": 1.86, "RPBE": 1.98}, {"member": "Hf", "r²SCAN+rVV10": 1.23, "PBEsol": 1.17, "rev-vdW-DF2": 1.11, "RPBE": 1.11}, {"member": "Ir", "r²SCAN+rVV10": 0.53, "PBEsol": 0.47, "rev-vdW-DF2": 0.51, "RPBE": 0.58}, {"member": "Mg", "r²SCAN+rVV10": 2.63, "PBEsol": 2.67, "rev-vdW-DF2": 2.56, "RPBE": 2.43}, {"member": "Mo", "r²SCAN+rVV10": -0.47, "PBEsol": -0.48, "rev-vdW-DF2": -0.47, "RPBE": -0.42}, {"member": "Os", "r²SCAN+rVV10": -0.03, "PBEsol": -0.05, "rev-vdW-DF2": 0.0, "RPBE": 0.05}, {"member": "Pd", "note": "Its own record lists doubts.", "r²SCAN+rVV10": 1.76, "PBEsol": 1.63, "rev-vdW-DF2": 1.66, "RPBE": 1.79}, {"member": "Pt", "note": "Its own record lists doubts.", "r²SCAN+rVV10": 1.2, "PBEsol": 1.1, "rev-vdW-DF2": 1.14, "RPBE": 1.23}, {"member": "Re", "r²SCAN+rVV10": -0.78, "PBEsol": -0.69, "rev-vdW-DF2": -0.64, "RPBE": -0.61}, {"member": "Rh", "r²SCAN+rVV10": 1.1, "PBEsol": 1.0, "rev-vdW-DF2": 1.0, "RPBE": 1.1}, {"member": "Ru", "r²SCAN+rVV10": 0.47, "PBEsol": 0.41, "rev-vdW-DF2": 0.42, "RPBE": 0.51}, {"member": "Ti", "r²SCAN+rVV10": 0.87, "PBEsol": 0.8, "rev-vdW-DF2": 0.73, "RPBE": 0.78}, {"member": "V", "note": "Its own record lists doubts.", "r²SCAN+rVV10": 0.09, "PBEsol": 0.02, "rev-vdW-DF2": -0.01, "RPBE": 0.04}, {"member": "W", "r²SCAN+rVV10": -0.81, "PBEsol": -0.75, "rev-vdW-DF2": -0.71, "RPBE": -0.69}, {"member": "Zn", "r²SCAN+rVV10": 1.51, "PBEsol": 1.5, "rev-vdW-DF2": 1.52, "RPBE": 1.58}, {"member": "Zr", "r²SCAN+rVV10": 1.57, "PBEsol": 1.43, "rev-vdW-DF2": 1.36, "RPBE": 1.36}], "agreement": {"margin": 0.04, "all methods": {"on_each_member's_sign": {"agree": 16, "disagree": 1, "too_close_to_tell": 1}, "on_each_pair's_order": {"agree": 146, "disagree": 3, "too_close_to_tell": 4}}, "PBEsol against r²SCAN+rVV10": {"on_each_member's_sign": {"agree": 16, "disagree": 0, "too_close_to_tell": 2}, "on_each_pair's_order": {"agree": 148, "disagree": 1, "too_close_to_tell": 4}, "mean_difference": -0.045, "mean_absolute_difference_as_percent_of_the_mean_size": 5.7, "mean_absolute_difference_in_changes_between_members_as_percent_of_their_mean_size": 5.8}, "rev-vdW-DF2 against r²SCAN+rVV10": {"on_each_member's_sign": {"agree": 16, "disagree": 0, "too_close_to_tell": 2}, "on_each_pair's_order": {"agree": 147, "disagree": 2, "too_close_to_tell": 4}, "mean_difference": -0.0461, "mean_absolute_difference_as_percent_of_the_mean_size": 6.7, "mean_absolute_difference_in_changes_between_members_as_percent_of_their_mean_size": 8.1}, "RPBE against r²SCAN+rVV10": {"on_each_member's_sign": {"agree": 16, "disagree": 0, "too_close_to_tell": 2}, "on_each_pair's_order": {"agree": 147, "disagree": 1, "too_close_to_tell": 5}, "mean_difference": -0.00167, "mean_absolute_difference_as_percent_of_the_mean_size": 8.3, "mean_absolute_difference_in_changes_between_members_as_percent_of_their_mean_size": 11.2}}}]}